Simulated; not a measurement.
{"material": "P6₃/mmc BN(0001) on F-43m YPtSb(110)", "family": "junctions of semiconductors and insulators", "design": {"substrate": "YPtSb", "film": "BN", "fit": 1}, "method": "One abrupt interface between two stoichiometric slabs in vacuum, at 0 K, with the film strained to the substrate. Indices are on the axes of each space group's standard setting. Each crystal was relaxed beforehand in r²SCAN+rVV10 in VASP. The learned potential PET-MAD ranked its faces and endings, and with D3 chose the arrangement, and but for magnetic metals and some other magnets set the film's thinning and inner displacements and each slab's far face, which DFT holds as they are. r²SCAN+rVV10 in our DFT code (PAW, 480 eV, dipole correction) relaxed up to 6 Å on each side of the interface, and the same atoms of each slab alone, for up to three pairs of endings. The values are those of the pair with the highest work of separation less the cost of its two cuts, which is the potential's less what the bare slabs gain in DFT. Band edges are those of the unstrained bulk crystals in HSE06, plus any spin–orbit shift from r²SCAN in VASP, lined up by the atoms' potentials in each slab's middle, and followed to the interface along any field there.", "check_against_measurements": {"summary": "The valence offsets were compared with published measurements on 103 pairs, whatever face was measured, and the conduction offsets on 40, many of them derived from measured gaps. They were 0.91 and 0.93 eV off (root mean square). Half of the valence offsets were within 0.38 eV, but 19 missed by over 1 eV, and the worst by 3.9 eV. Sorted afterwards, those with a face that is said to be made neutral by a partly filled plane, or with a warning of a field, did no better than predicting no change, and those with a gap of over 6 eV were about 1.2 eV off. The work and the dipole are unchecked. About a fifth of the library was added after this comparison: most of its magnets, ordered alloys and semimetals, every crystal of over 24 atoms, and those with Pr, Nd or a noble gas.", "properties": {"valence offset": {"bar": "missed, with a mean error in a change of 0.92 eV, against a bar of 0.35 and 1.76 for predicting no change", "least_change_taken_as_resolved": "0.95 eV"}, "conduction offset": {"bar": "missed, with a mean error in a change of 0.70 eV, against a bar of 0.35 and 1.42 for predicting no change", "least_change_taken_as_resolved": "0.95 eV"}}}, "known_limit": "Our DFT code often warns that a k-mesh, which is shifted off Γ, lacks the crystal's symmetry. For 107 bulk crystals with that warning, the HSE06 gaps were within 0.1 eV of VASP's. Its effect on the slabs is untested.", "warnings": ["Nothing tests how far the two crystals would react in time, or whether this interface could be grown. Other faces, endings or oxygen contents can give very different values."], "substrate": {"formula": "YPtSb", "space_group": "F-43m", "lattice_lengths_A": [6.566, 6.566, 6.566], "face": "(110)", "cells_in_the_ending": 1, "outer_planes_before_relaxing": "YPtSb, YPtSb at 2.3 Å", "on_the_relaxed_bare_face": "each element's outermost atom lies at a depth of 0.0 Å for Sb, 0.1 Å for Y and 0.3 Å for Pt", "hse06_gap_eV": 0.64, "r2scan_rvv10_gap_without_spin_orbit_coupling_eV": 0.53, "spin_orbit_coupling_included": true, "bare_ionisation_energy_eV": 3.65, "bare_electron_affinity_eV": 3.01}, "film": {"formula": "BN", "space_group": "P6_3/mmc", "lattice_lengths_A": [2.502, 2.502, 6.471], "face": "(0001)", "cells_in_the_ending": 1, "outer_planes_before_relaxing": "BN, BN at 3.2 Å", "on_the_relaxed_bare_face": "each element's outermost atom lies at a depth of 0.0 Å for N and 0.0 Å for B", "note": "The lattice lengths are the unstrained crystal's, and the bare levels the strained film's.", "hse06_gap_eV": 5.52, "r2scan_rvv10_gap_without_spin_orbit_coupling_eV": 4.72, "spin_orbit_coupling_included": false, "bare_ionisation_energy_eV": 6.77, "bare_electron_affinity_eV": 1.26}, "fit": "11 cells of BN(0001) on 2 of YPtSb(110), with [5-4-10] along [001], in 61.0 Å² and 192 atoms; the film is strained by +4.4% and −2.1% in the plane and +0.7% along its normal", "values": {"valence_offset_eV": -3.89, "conduction_offset_eV": 0.99, "work_of_separation_J_per_m2": 0.4, "shortest_distance_across_A": 3.19, "interface_dipole_eV": -0.77, "alignment": "straddling (type I), with the lower conduction edge in YPtSb and the higher valence edge in YPtSb"}, "standard_errors": {}, "definitions": {"valence_offset_eV": "The film's valence edge less the substrate's.", "conduction_offset_eV": "The film's conduction edge less the substrate's.", "work_of_separation_J_per_m2": "The energy to part the interface into two relaxed slabs, with the film still strained.", "shortest_distance_across_A": "The shortest distance between an atom of the substrate and one of the film.", "interface_dipole_eV": "How far joining raises the film's levels against the substrate's, from where a common vacuum level puts them."}, "search": ["the learned potential PET-MAD, with D3's dispersion, relaxed 32 placings, and has a work of separation of 0.31 J/m² for this one", "YPtSb ends, before relaxing and in one cell of its face, in YPtSb, YPtSb at 2.3 Å", "BN ends, before relaxing and in one cell of its face, in BN, BN at 3.2 Å"], "other_endings": [], "bonding": "shortest distance across 3.19 Å (N–Y, the film's atom first); contacts within 1.17 times their covalent radii and 0.7 Å of both atoms' shortest: none", "structure": {"cell_A": [[0.0, 6.566, 0.0], [-9.285, 0.0, 0.0], [0.0, 0.0, 56.0]], "symbols": "Y Pt Sb Y Pt Sb Y Pt Sb Y Pt Sb Y Pt Sb Y Pt Sb Y Pt Sb Y Pt Sb Y Pt Sb Y Pt Sb Y Pt Sb Y Pt Sb Y Pt Sb Y Pt Sb Y Pt Sb Y Pt Sb Y Pt Sb Y Pt Sb Y Pt Sb Y Pt Sb B N B N B N B N B N B N B N B N B N B N B N B N B N B N B N B N B N B N B N B N B N B N B N B N B N B N B N B N B N B N B N B N B N B N B N B N B N B N B N B N B N B N B N B N B N B N B N B N B N B N B N B N B N B N B N B N B N B N B N B N B N B N B N B N B N B N", "substrate_atoms": 60, "positions_from_the_learned_potential_A": [[-2.32, 3.27, 7.56], [-4.64, 4.96, 7.76], [-2.32, 6.56, 7.46], [-4.64, 0.02, 9.89], [-2.32, 1.68, 9.87], [-4.64, 3.27, 9.89], [-2.32, 3.28, 12.21], [-4.64, 4.92, 12.21], [-2.32, 0.0, 12.21], [-4.64, 6.57, 14.53], [-2.32, 1.64, 14.53], [-4.64, 3.28, 14.53], [-2.32, 3.28, 16.85], [-4.64, 4.92, 16.85], [-2.32, 0.0, 16.85], [-4.64, 0.0, 19.17], [-2.32, 1.64, 19.17], [-4.64, 3.28, 19.17], [-2.32, 3.28, 21.49], [-4.64, 4.92, 21.49], [-2.32, 6.57, 21.49], [-4.64, 0.0, 23.81], [-2.32, 1.64, 23.81], [-4.64, 3.28, 23.81], [-2.32, 3.29, 26.12], [-4.64, 4.97, 26.15], [-2.31, 6.53, 26.14], [-4.64, 6.55, 28.47], [-2.31, 1.62, 28.24], [-4.64, 3.27, 28.48], [-6.96, 3.27, 7.56], [-9.28, 4.96, 7.76], [-6.96, 6.56, 7.46], [-9.28, 0.02, 9.89], [-6.97, 1.68, 9.87], [-0.0, 3.27, 9.89], [-6.96, 3.28, 12.21], [0.0, 4.92, 12.21], [-6.96, 0.0, 12.21], [0.0, 6.57, 14.53], [-6.96, 1.64, 14.53], [0.0, 3.28, 14.53], [-6.96, 3.28, 16.85], [0.0, 4.92, 16.85], [-6.96, 0.0, 16.85], [0.0, 0.0, 19.17], [-6.96, 1.64, 19.17], [0.0, 3.28, 19.17], [-6.96, 3.28, 21.49], [0.0, 4.92, 21.49], [-6.96, 6.57, 21.49], [0.0, 0.0, 23.81], [-6.96, 1.64, 23.81], [0.0, 3.28, 23.81], [-6.96, 3.3, 26.12], [-0.0, 4.97, 26.16], [-6.97, 6.53, 26.13], [-9.27, 6.54, 28.54], [-6.96, 1.63, 28.23], [-9.28, 3.28, 28.49], [-1.43, 1.63, 48.53], [-2.55, 0.65, 48.54], [-2.59, 0.6, 45.18], [-1.46, 1.58, 45.18], [-1.45, 1.61, 41.8], [-2.58, 0.63, 41.8], [-2.58, 0.63, 38.54], [-1.46, 1.6, 38.54], [-1.45, 1.63, 35.17], [-2.57, 0.65, 35.16], [-2.59, 0.61, 31.84], [-1.47, 1.58, 31.89], [-3.12, 3.42, 48.53], [-4.24, 2.44, 48.54], [-4.27, 2.39, 45.18], [-3.15, 3.37, 45.18], [-3.14, 3.4, 41.8], [-4.26, 2.42, 41.8], [-4.27, 2.42, 38.54], [-3.14, 3.39, 38.54], [-3.14, 3.42, 35.17], [-4.26, 2.44, 35.17], [-4.28, 2.4, 31.89], [-3.15, 3.37, 31.92], [-2.28, 5.81, 48.53], [-3.4, 4.83, 48.54], [-3.43, 4.78, 45.18], [-2.31, 5.76, 45.18], [-2.3, 5.79, 41.8], [-3.42, 4.81, 41.8], [-3.42, 4.8, 38.54], [-2.3, 5.78, 38.54], [-2.3, 5.81, 35.17], [-3.42, 4.83, 35.17], [-3.43, 4.77, 31.86], [-2.31, 5.76, 31.79], [-5.65, 2.82, 48.53], [-6.77, 1.84, 48.54], [-6.81, 1.79, 45.18], [-5.68, 2.77, 45.18], [-5.67, 2.81, 41.8], [-6.8, 1.83, 41.8], [-6.8, 1.82, 38.54], [-5.68, 2.8, 38.54], [-5.67, 2.82, 35.17], [-6.79, 1.84, 35.17], [-6.81, 1.8, 31.88], [-5.69, 2.78, 31.93], [-4.81, 5.21, 48.53], [-5.93, 4.23, 48.54], [-5.96, 4.18, 45.18], [-4.84, 5.16, 45.18], [-4.83, 5.19, 41.8], [-5.95, 4.21, 41.8], [-5.95, 4.21, 38.54], [-4.83, 5.19, 38.54], [-4.83, 5.21, 35.16], [-5.95, 4.23, 35.17], [-5.97, 4.18, 31.87], [-4.84, 5.17, 31.85], [-3.96, 1.03, 48.53], [-5.09, 0.05, 48.54], [-5.12, 0.0, 45.18], [-4.0, 0.98, 45.18], [-3.99, 1.02, 41.8], [-5.11, 0.04, 41.8], [-5.11, 0.03, 38.54], [-3.99, 1.01, 38.54], [-3.98, 1.03, 35.16], [-5.11, 0.05, 35.15], [-5.12, 0.01, 31.87], [-4.0, 0.99, 31.85], [-8.18, 2.23, 48.53], [-0.02, 1.25, 48.54], [-0.05, 1.2, 45.18], [-8.22, 2.17, 45.18], [-8.21, 2.21, 41.8], [-0.04, 1.23, 41.8], [-0.05, 1.22, 38.54], [-8.21, 2.2, 38.54], [-8.2, 2.23, 35.17], [-0.04, 1.25, 35.16], [-0.06, 1.21, 31.81], [-8.22, 2.18, 31.9], [-7.34, 4.61, 48.53], [-8.46, 3.63, 48.54], [-8.49, 3.58, 45.18], [-7.37, 4.56, 45.18], [-7.36, 4.6, 41.8], [-8.49, 3.62, 41.8], [-8.49, 3.61, 38.54], [-7.36, 4.59, 38.54], [-7.36, 4.61, 35.17], [-8.48, 3.64, 35.17], [-8.5, 3.59, 31.88], [-7.38, 4.57, 31.85], [-6.5, 0.43, 48.53], [-7.62, 6.02, 48.54], [-7.65, 5.97, 45.18], [-6.53, 0.38, 45.18], [-6.52, 0.42, 41.8], [-7.64, 6.0, 41.8], [-7.64, 6.0, 38.54], [-6.52, 0.41, 38.54], [-6.52, 0.44, 35.16], [-7.64, 6.02, 35.16], [-7.65, 5.97, 31.77], [-6.53, 0.39, 31.83], [-0.59, 4.02, 48.53], [-1.71, 3.04, 48.54], [-1.74, 2.99, 45.18], [-0.62, 3.97, 45.18], [-0.61, 4.0, 41.8], [-1.73, 3.02, 41.8], [-1.73, 3.01, 38.54], [-0.61, 3.99, 38.54], [-0.61, 4.02, 35.17], [-1.73, 3.04, 35.17], [-1.75, 2.99, 31.92], [-0.63, 3.97, 31.92], [-9.03, 6.4, 48.53], [-0.87, 5.42, 48.54], [-0.9, 5.37, 45.18], [-9.06, 6.35, 45.18], [-9.05, 6.39, 41.8], [-0.89, 5.41, 41.8], [-0.89, 5.4, 38.54], [-9.05, 6.38, 38.54], [-9.05, 6.4, 35.16], [-0.88, 5.42, 35.16], [-0.91, 5.37, 31.78], [-9.06, 6.36, 31.63]], "relaxed_positions_A": [[-2.32, 3.27, 7.56], [-4.64, 4.96, 7.76], [-2.32, 6.56, 7.46], [-4.64, 0.02, 9.89], [-2.32, 1.68, 9.87], [-4.64, 3.27, 9.89], [-2.32, 3.28, 12.21], [-4.64, 4.92, 12.21], [-2.32, 0.0, 12.21], [-4.64, 6.57, 14.53], [-2.32, 1.64, 14.53], [-4.64, 3.28, 14.53], [-2.32, 3.28, 16.85], [-4.64, 4.92, 16.85], [-2.32, 0.0, 16.85], [-4.64, 0.0, 19.17], [-2.32, 1.64, 19.17], [-4.64, 3.28, 19.17], [-2.32, 3.28, 21.49], [-4.64, 4.92, 21.49], [-2.32, 6.57, 21.49], [-4.64, 0.0, 23.81], [-2.32, 1.64, 23.81], [-4.64, 3.28, 23.81], [-2.31, 3.28, 26.14], [-4.63, 4.98, 26.12], [-2.31, 6.51, 26.15], [-4.62, 6.52, 28.49], [-2.29, 1.6, 28.25], [-4.63, 3.27, 28.49], [-6.96, 3.27, 7.56], [-9.28, 4.96, 7.76], [-6.96, 6.56, 7.46], [-9.28, 0.02, 9.89], [-6.97, 1.68, 9.87], [-0.0, 3.27, 9.89], [-6.96, 3.28, 12.21], [0.0, 4.92, 12.21], [-6.96, 0.0, 12.21], [0.0, 6.57, 14.53], [-6.96, 1.64, 14.53], [0.0, 3.28, 14.53], [-6.96, 3.28, 16.85], [0.0, 4.92, 16.85], [-6.96, 0.0, 16.85], [0.0, 0.0, 19.17], [-6.96, 1.64, 19.17], [0.0, 3.28, 19.17], [-6.96, 3.28, 21.49], [0.0, 4.92, 21.49], [-6.96, 6.57, 21.49], [0.0, 0.0, 23.81], [-6.96, 1.64, 23.81], [0.0, 3.28, 23.81], [-6.95, 3.28, 26.14], [0.01, 4.98, 26.12], [-6.96, 6.51, 26.15], [-9.26, 6.53, 28.5], [-6.94, 1.59, 28.24], [-9.26, 3.28, 28.49], [-1.45, 1.57, 48.39], [-2.58, 0.59, 48.39], [-2.61, 0.54, 45.03], [-1.49, 1.52, 45.03], [-1.48, 1.55, 41.65], [-2.6, 0.57, 41.65], [-2.6, 0.57, 38.39], [-1.48, 1.55, 38.39], [-1.46, 1.66, 35.14], [-2.58, 0.68, 35.13], [-2.63, 0.6, 31.83], [-1.51, 1.58, 31.88], [-3.14, 3.36, 48.39], [-4.26, 2.38, 48.39], [-4.3, 2.33, 45.03], [-3.17, 3.31, 45.03], [-3.16, 3.34, 41.65], [-4.29, 2.37, 41.65], [-4.29, 2.36, 38.39], [-3.17, 3.34, 38.39], [-3.15, 3.45, 35.14], [-4.27, 2.47, 35.14], [-4.32, 2.4, 31.87], [-3.2, 3.37, 31.93], [-2.3, 5.75, 48.39], [-3.42, 4.77, 48.39], [-3.45, 4.72, 45.03], [-2.33, 5.7, 45.03], [-2.32, 5.73, 41.65], [-3.44, 4.75, 41.65], [-3.44, 4.74, 38.39], [-2.32, 5.72, 38.39], [-2.3, 5.83, 35.13], [-3.43, 4.86, 35.14], [-3.47, 4.77, 31.86], [-2.35, 5.76, 31.8], [-5.67, 2.76, 48.39], [-6.8, 1.78, 48.39], [-6.83, 1.73, 45.03], [-5.71, 2.71, 45.03], [-5.7, 2.75, 41.65], [-6.82, 1.77, 41.65], [-6.82, 1.76, 38.39], [-5.7, 2.74, 38.39], [-5.68, 2.85, 35.14], [-6.8, 1.87, 35.14], [-6.85, 1.8, 31.86], [-5.73, 2.77, 31.92], [-4.83, 5.15, 48.39], [-5.95, 4.17, 48.39], [-5.98, 4.12, 45.03], [-4.86, 5.1, 45.03], [-4.85, 5.14, 41.65], [-5.98, 4.16, 41.65], [-5.98, 4.15, 38.39], [-4.85, 5.13, 38.39], [-4.84, 5.24, 35.13], [-5.96, 4.26, 35.14], [-6.01, 4.18, 31.88], [-4.88, 5.17, 31.86], [-3.99, 0.97, 48.39], [-5.11, -0.01, 48.39], [-5.14, -0.06, 45.03], [-4.02, 0.92, 45.03], [-4.01, 0.96, 41.65], [-5.13, -0.02, 41.65], [-5.13, -0.03, 38.39], [-4.01, 0.95, 38.39], [-3.99, 1.06, 35.14], [-5.11, 0.08, 35.13], [-5.16, 0.0, 31.86], [-4.04, 0.98, 31.83], [-8.21, 2.17, 48.39], [-0.04, 1.19, 48.39], [-0.08, 1.14, 45.03], [-8.24, 2.12, 45.03], [-8.23, 2.15, 41.65], [-0.07, 1.17, 41.65], [-0.07, 1.16, 38.39], [-8.23, 2.14, 38.39], [-8.21, 2.25, 35.14], [-0.05, 1.27, 35.13], [-0.1, 1.21, 31.83], [-8.26, 2.17, 31.9], [-7.36, 4.55, 48.39], [-8.49, 3.58, 48.39], [-8.52, 3.52, 45.03], [-7.39, 4.5, 45.03], [-7.39, 4.54, 41.65], [-8.51, 3.56, 41.65], [-8.51, 3.55, 38.39], [-7.39, 4.53, 38.39], [-7.37, 4.64, 35.13], [-8.49, 3.66, 35.14], [-8.54, 3.58, 31.89], [-7.42, 4.57, 31.87], [-6.52, 0.38, 48.39], [-7.64, 5.96, 48.39], [-7.67, 5.91, 45.03], [-6.55, 0.33, 45.03], [-6.54, 0.36, 41.65], [-7.66, 5.95, 41.65], [-7.66, 5.94, 38.39], [-6.54, 0.35, 38.39], [-6.52, 0.46, 35.13], [-7.65, 6.05, 35.13], [-7.69, 5.97, 31.79], [-6.57, 0.39, 31.81], [-0.61, 3.96, 48.39], [-1.73, 2.98, 48.39], [-1.76, 2.93, 45.03], [-0.64, 3.91, 45.03], [-0.63, 3.94, 41.65], [-1.75, 2.96, 41.65], [-1.76, 2.95, 38.39], [-0.63, 3.93, 38.39], [-0.61, 4.04, 35.13], [-1.74, 3.06, 35.14], [-1.79, 2.99, 31.91], [-0.66, 3.97, 31.94], [-9.05, 6.35, 48.39], [-0.89, 5.37, 48.39], [-0.92, 5.32, 45.03], [-9.08, 6.29, 45.03], [-9.07, 6.33, 41.65], [-0.91, 5.35, 41.65], [-0.91, 5.34, 38.39], [-9.07, 6.32, 38.39], [-9.06, 6.43, 35.13], [-0.89, 5.45, 35.13], [-0.95, 5.36, 31.81], [-9.11, 6.36, 31.69]], "largest_force_eV_per_A": 0.065}, "run_times": ["structure search with the learned potential PET-MAD and D3 (192 atoms): 1,172 s on 16 vCPUs (AMD EPYC).", "r²SCAN+rVV10 potentials and edges of a bulk crystal in our DFT code, 2 runs (3 to 4 atoms): 3 to 6 s each on 16 vCPUs (AMD EPYC).", "HSE06 band edges of a bulk crystal in our DFT code, 2 runs (3 to 4 atoms): 4 to 9 s each on 16 vCPUs (AMD EPYC).", "r²SCAN+rVV10 relaxation of a slab in our DFT code, 3 runs (60 to 192 atoms): 60 to 803 s each on 16 vCPUs (AMD EPYC).", "r²SCAN+rVV10 single point of a slab in our DFT code, 3 runs (60 to 192 atoms): 27 to 165 s each on 16 vCPUs (AMD EPYC)."]}